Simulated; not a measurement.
{"series": "Wet etching by F⁻, with 3 further water molecules: SiH–GeH₃, with SiH₃ or GeH₃ on the centre", "what_changes": "the number of GeH₃ groups on the centre", "about": "These values are gathered from the members' own records, and the series may have further members that aren't given here. A pair of members is compared in the methods that have both. The methods disagree on it if two put it in opposite orders, each by more than any stated margin, and it's otherwise too close to tell if one is within that margin. Signs are counted likewise. A percentage is null where the mean size is within the margin. Agreement between methods doesn't show that they're right.", "quantities": [{"quantity": "the free-energy barrier at 25 °C, in kJ/mol, as the largest rise from the separate reactants, their complex or an intermediate", "methods_and_checks": ["Each cluster is a free molecule, whose name gives the bond that breaks after a dash, or as atoms 1 and 2 of its SMILES, and one step's rate isn't a film's etch rate. The functionals' values are def2-TZVPD single points by PySCF 2.15.1, in SMD water unless another continuum is named, on B3LYP-D4's structures, which a learned potential proposed, and with B3LYP-D4's vibrations. Any CCSD(T) is Psi4 1.11's DLPNO, with MP2's correction to the basis limit and ωB97M-V's solvation. The separate reactants are the cluster alone, and the etchant with its waters, each at 1 mol/L but for water, which is pure. Every method's barrier is along the path whose top is the lowest found by ωB97M-V, though it may start from a minimum beside that path, and every method's highest free energy is on that same path, which needn't be the lowest by the other methods. These calculations missed their check against measurements. ωB97M-V's barriers are 13 kJ/mol (17%) off on average for molecules in water, and order 49 of 53 clearly different pairs rightly, but its differences are about as far off as the measured ones are large. Against films' etch rates it's 27 kJ/mol (30%) off for Si, Ge and their compounds, and 44 (54%) too low for metals' oxides. It orders only 24 of 35 clear pairs of films rightly, and wrongly makes nitride faster than silica in dilute HF, and Ge slower than Si in H₂O₂."], "members": [{"member": "SiH(SiH₃)₂–GeH₃", "note": "Associative.", "ωB97M-V": 93.1, "PBE0-D3(BJ)": 107.3, "r²SCAN-D4": 100.6, "LC-ωPBE-D3(BJ)": 120.8, "ωB97M-V in C-PCM": 87.0}, {"member": "SiH(GeH₃)(SiH₃)–GeH₃", "note": "Associative.", "ωB97M-V": 95.0, "PBE0-D3(BJ)": 104.7, "r²SCAN-D4": 90.9, "LC-ωPBE-D3(BJ)": 114.9, "ωB97M-V in C-PCM": 85.6}, {"member": "SiH(GeH₃)₂–GeH₃", "note": "Associative.", "ωB97M-V": 93.3, "PBE0-D3(BJ)": 103.9, "r²SCAN-D4": 89.1, "LC-ωPBE-D3(BJ)": 112.6, "ωB97M-V in C-PCM": 84.4}], "agreement": {"margin": 4.0, "all methods": {"on_each_member's_sign": {"agree": 3, "disagree": 0}, "on_each_pair's_order": {"agree": 0, "disagree": 0, "too_close_to_tell": 3}}, "PBE0-D3(BJ) against ωB97M-V": {"on_each_member's_sign": {"agree": 3, "disagree": 0}, "on_each_pair's_order": {"agree": 0, "disagree": 0, "too_close_to_tell": 3}, "mean_difference": 11.5, "mean_absolute_difference_as_percent_of_the_mean_size": 12.3, "mean_absolute_difference_in_changes_between_members_as_percent_of_their_mean_size": null}, "r²SCAN-D4 against ωB97M-V": {"on_each_member's_sign": {"agree": 3, "disagree": 0}, "on_each_pair's_order": {"agree": 0, "disagree": 0, "too_close_to_tell": 3}, "mean_difference": -0.267, "mean_absolute_difference_as_percent_of_the_mean_size": 5.6, "mean_absolute_difference_in_changes_between_members_as_percent_of_their_mean_size": null}, "LC-ωPBE-D3(BJ) against ωB97M-V": {"on_each_member's_sign": {"agree": 3, "disagree": 0}, "on_each_pair's_order": {"agree": 0, "disagree": 0, "too_close_to_tell": 3}, "mean_difference": 22.3, "mean_absolute_difference_as_percent_of_the_mean_size": 23.8, "mean_absolute_difference_in_changes_between_members_as_percent_of_their_mean_size": null}, "ωB97M-V in C-PCM against ωB97M-V": {"on_each_member's_sign": {"agree": 3, "disagree": 0}, "on_each_pair's_order": {"agree": 0, "disagree": 0, "too_close_to_tell": 3}, "mean_difference": -8.13, "mean_absolute_difference_as_percent_of_the_mean_size": 8.7, "mean_absolute_difference_in_changes_between_members_as_percent_of_their_mean_size": null}}}, {"quantity": "the path's highest free energy above the separate reactants at 25 °C, in kJ/mol", "methods_and_checks": ["Each cluster is a free molecule, whose name gives the bond that breaks after a dash, or as atoms 1 and 2 of its SMILES, and one step's rate isn't a film's etch rate. The functionals' values are def2-TZVPD single points by PySCF 2.15.1, in SMD water unless another continuum is named, on B3LYP-D4's structures, which a learned potential proposed, and with B3LYP-D4's vibrations. Any CCSD(T) is Psi4 1.11's DLPNO, with MP2's correction to the basis limit and ωB97M-V's solvation. The separate reactants are the cluster alone, and the etchant with its waters, each at 1 mol/L but for water, which is pure. Every method's barrier is along the path whose top is the lowest found by ωB97M-V, though it may start from a minimum beside that path, and every method's highest free energy is on that same path, which needn't be the lowest by the other methods. These calculations missed their check against measurements. ωB97M-V's barriers are 13 kJ/mol (17%) off on average for molecules in water, and order 49 of 53 clearly different pairs rightly, but its differences are about as far off as the measured ones are large. Against films' etch rates it's 27 kJ/mol (30%) off for Si, Ge and their compounds, and 44 (54%) too low for metals' oxides. It orders only 24 of 35 clear pairs of films rightly, and wrongly makes nitride faster than silica in dilute HF, and Ge slower than Si in H₂O₂."], "members": [{"member": "SiH(SiH₃)₂–GeH₃", "ωB97M-V": 93.1, "PBE0-D3(BJ)": 107.3, "r²SCAN-D4": 100.6, "LC-ωPBE-D3(BJ)": 120.8, "ωB97M-V in C-PCM": 87.0}, {"member": "SiH(GeH₃)(SiH₃)–GeH₃", "ωB97M-V": 95.0, "PBE0-D3(BJ)": 104.7, "r²SCAN-D4": 90.9, "LC-ωPBE-D3(BJ)": 114.9, "ωB97M-V in C-PCM": 85.6}, {"member": "SiH(GeH₃)₂–GeH₃", "ωB97M-V": 93.3, "PBE0-D3(BJ)": 103.9, "r²SCAN-D4": 89.1, "LC-ωPBE-D3(BJ)": 112.6, "ωB97M-V in C-PCM": 84.4}], "agreement": {"margin": 4.0, "all methods": {"on_each_member's_sign": {"agree": 3, "disagree": 0}, "on_each_pair's_order": {"agree": 0, "disagree": 0, "too_close_to_tell": 3}}, "PBE0-D3(BJ) against ωB97M-V": {"on_each_member's_sign": {"agree": 3, "disagree": 0}, "on_each_pair's_order": {"agree": 0, "disagree": 0, "too_close_to_tell": 3}, "mean_difference": 11.5, "mean_absolute_difference_as_percent_of_the_mean_size": 12.3, "mean_absolute_difference_in_changes_between_members_as_percent_of_their_mean_size": null}, "r²SCAN-D4 against ωB97M-V": {"on_each_member's_sign": {"agree": 3, "disagree": 0}, "on_each_pair's_order": {"agree": 0, "disagree": 0, "too_close_to_tell": 3}, "mean_difference": -0.267, "mean_absolute_difference_as_percent_of_the_mean_size": 5.6, "mean_absolute_difference_in_changes_between_members_as_percent_of_their_mean_size": null}, "LC-ωPBE-D3(BJ) against ωB97M-V": {"on_each_member's_sign": {"agree": 3, "disagree": 0}, "on_each_pair's_order": {"agree": 0, "disagree": 0, "too_close_to_tell": 3}, "mean_difference": 22.3, "mean_absolute_difference_as_percent_of_the_mean_size": 23.8, "mean_absolute_difference_in_changes_between_members_as_percent_of_their_mean_size": null}, "ωB97M-V in C-PCM against ωB97M-V": {"on_each_member's_sign": {"agree": 3, "disagree": 0}, "on_each_pair's_order": {"agree": 0, "disagree": 0, "too_close_to_tell": 3}, "mean_difference": -8.13, "mean_absolute_difference_as_percent_of_the_mean_size": 8.7, "mean_absolute_difference_in_changes_between_members_as_percent_of_their_mean_size": null}}}]}